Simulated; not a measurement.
{"material": "I4₁/amd MoB(001) on F-43m AlP(110)", "family": "metals on semiconductors and insulators", "design": {"substrate": "AlP", "film": "MoB", "fit": 1}, "method": "One abrupt interface between two stoichiometric slabs in vacuum, at 0 K, with the film strained to the substrate. Indices are on the axes of each space group's standard setting. Each crystal was relaxed beforehand in r²SCAN+rVV10 in VASP. The learned potential PET-MAD ranked its faces and endings, and with D3 chose the arrangement, and but for magnetic metals and some other magnets set the film's thinning and inner displacements and each slab's far face, which DFT holds as they are. r²SCAN+rVV10 in our DFT code (PAW, 480 eV, dipole correction) relaxed up to 6 Å on each side of the interface, and the same atoms of each slab alone, for up to three pairs of endings. The values are those of the pair with the highest work of separation less the cost of its two cuts, which is the potential's less what the bare slabs gain in DFT. Band edges are those of the unstrained bulk crystals in HSE06, plus any spin–orbit shift from r²SCAN in VASP, lined up by the atoms' potentials in each slab's middle, and followed to the interface along any field there.", "check_against_measurements": {"summary": "The barriers were compared with published measurements on 249 pairs, whatever face was measured and with a pair's two barriers related by its measured gap, and were 0.45 eV off for electrons and 0.53 for holes (root mean square), with the largest misses on wide gaps. Their differences between two substrates under one metal beat predicting none, though for electrons only narrowly without the gaps of over 5 eV, but those between two metals on one substrate didn't: they were 0.44 eV off against 0.38, though 70% of those measured at 0.2 eV or more had the right sign. The works were compared with those of 62 pairs, mostly from liquid drops on ceramics or glass and then raised by 28% (the median by which the solid metals' calculated surface energies exceed their liquids' measured surface tensions), and were 0.76 J/m² too high on average, most of all on nitrides, SiC and diamond, and their differences were worse than predicting none (1.04 against 0.54 J/m²). The dipole is unchecked. Where two metals' barriers were calculated to differ by 0.65 eV or more, the measured difference was typically a third of that, so a ranking of metals is the calculation's, and may not hold in real contacts. The 25 electron barriers that were calculated at 0.6 eV or less, with 1.5 eV or more for holes, were 0.5 eV too low on average. About a fifth of the library was added after this comparison: most of its magnets, ordered alloys and semimetals, every crystal of over 24 atoms, and those with Pr, Nd or a noble gas. Eleven electron barriers with those metals, seven of them Cr's, were then 0.77 eV off, or 0.43 without Cr on BN, which was 2.2 eV too low. Three more were stopped unfinished.", "properties": {"electron barrier": {"bar": "missed, with an error in a change of substrate of 0.63 eV, against a bar of 0.40 and 1.31 for predicting no change", "least_change_taken_as_resolved": "0.65 eV"}, "hole barrier": {"bar": "missed, with an error in a change of substrate of 0.80 eV, against a bar of 0.40 and 1.71 for predicting no change", "least_change_taken_as_resolved": "0.8 eV"}}, "failed": {"a barrier's change between two metals on one substrate": "an error of 0.44 eV, against a bar of 0.40 and 0.38 for predicting no change", "work of separation": "an error in a change of 1.04 J/m², against a bar of 0.45 and 0.54 for predicting no change"}}, "known_limit": "Against measurements of liquid metals on crystals with a gap, this method's works of separation did worse than predicting no change. They are those of ideal, clean faces, and can be many times the measured ones, above all on diamond, SiC and nitrides. Our DFT code often warns that a k-mesh, which is shifted off Γ, lacks the crystal's symmetry. For 107 bulk crystals with that warning, the HSE06 gaps were within 0.1 eV of VASP's. Its effect on the slabs is untested.", "warnings": ["Nothing tests how far the two crystals would react in time, or whether this interface could be grown. Other faces, endings or oxygen contents can give very different values."], "caution": "Some of these results are doubtful; see the notes after them.", "substrate": {"formula": "AlP", "space_group": "F-43m", "lattice_lengths_A": [5.464, 5.464, 5.464], "face": "(110)", "cells_in_the_ending": 1, "outer_planes_before_relaxing": "AlP, AlP at 1.9 Å", "on_the_relaxed_bare_face": "each element's outermost atom lies at a depth of 0.0 Å for P and 0.6 Å for Al", "hse06_gap_eV": 2.27, "r2scan_rvv10_gap_without_spin_orbit_coupling_eV": 1.86, "spin_orbit_coupling_included": false, "bare_ionisation_energy_eV": 6.29, "bare_electron_affinity_eV": 4.03}, "film": {"formula": "MoB", "space_group": "I4_1/amd", "lattice_lengths_A": [3.115, 3.115, 16.951], "face": "(001)", "cells_in_the_ending": 1, "outer_planes_before_relaxing": "B, Mo at 0.7 Å, Mo at 2.5 Å", "on_the_relaxed_bare_face": "each element's outermost atom lies at a depth of 0.0 Å for B and 0.4 Å for Mo", "note": "The lattice lengths are the unstrained crystal's, and the bare levels the strained film's.", "bare_work_function_eV": 4.66}, "fit": "9 cells of MoB(001) on 4 of AlP(110), with [3-10] along [1-1-1], in 84.4 Å² and 188 atoms; the film is strained by +1.3% and −4.5% in the plane and +1.6% along its normal", "values": {"electron_barrier_eV": 0.35, "hole_barrier_eV": 1.91, "work_of_separation_J_per_m2": 1.84, "shortest_distance_across_A": 1.99, "interface_dipole_eV": 0.28}, "standard_errors": {}, "definitions": {"electron_barrier_eV": "The substrate's conduction edge less the Fermi level.", "hole_barrier_eV": "The Fermi level less the substrate's valence edge.", "work_of_separation_J_per_m2": "The energy to part the interface into two relaxed slabs, with the film still strained.", "shortest_distance_across_A": "The shortest distance between an atom of the substrate and one of the film.", "interface_dipole_eV": "How far joining raises the film's levels against the substrate's, from where a common vacuum level puts them."}, "search": ["the learned potential PET-MAD, with D3's dispersion, relaxed 32 placings, and has a work of separation of 1.75 J/m² for this one", "AlP ends, before relaxing and in one cell of its face, in AlP, AlP at 1.9 Å", "MoB ends, before relaxing and in one cell of its face, in B, Mo at 0.7 Å, Mo at 2.5 Å"], "other_endings": [], "bonding": "shortest distance across 1.99 Å (B–P, the film's atom first); contacts within 1.17 times their covalent radii and 0.7 Å of both atoms' shortest: B–P 5.9 per nm² at 1.99–2.16 Å, B–Al 3.6 per nm² at 2.18–2.26 Å, Mo–P 8.3 per nm² at 2.43–2.72 Å, Mo–Al 7.1 per nm² at 2.48–2.73 Å", "structure": {"cell_A": [[7.727, 5.464, 0.0], [-7.727, 5.464, 0.0], [0.0, 0.0, 44.8]], "symbols": "Al P Al P Al P Al P Al P Al P Al P Al P Al P Al P Al P Al P Al P Al P Al P Al P Al P Al P Al P Al P Al P Al P Al P Al P Al P Al P Al P Al P Al P Al P Al P Al P Al P Al P Al P Al P Al P Al P Al P Al P B Mo Mo B B Mo Mo B B Mo Mo B B Mo Mo B B Mo Mo B B Mo Mo B B Mo Mo B B Mo Mo B B Mo Mo B B Mo Mo B B Mo Mo B B Mo Mo B B Mo Mo B B Mo Mo B B Mo Mo B B Mo Mo B B Mo Mo B B Mo Mo B B Mo Mo B B Mo Mo B B Mo Mo B B Mo Mo B B Mo Mo B B Mo Mo B B Mo Mo B B Mo Mo B B Mo Mo B", "substrate_atoms": 80, "positions_from_the_learned_potential_A": [[-1.94, 7.79, 7.68], [-3.87, 6.69, 7.07], [-3.86, 5.47, 9.09], [5.79, 4.1, 9.19], [-1.93, 8.18, 11.12], [-3.86, 6.81, 11.08], [-3.86, 5.46, 13.03], [-1.93, 9.56, 13.03], [-1.93, 8.2, 14.96], [-3.86, 6.83, 14.96], [-3.86, 5.46, 16.89], [5.8, 4.1, 16.89], [-1.93, 8.2, 18.83], [-3.86, 6.83, 18.83], [-3.91, 5.44, 20.74], [-1.93, 9.56, 20.74], [-1.99, 8.03, 22.53], [-3.97, 6.74, 22.72], [-4.09, 5.51, 24.73], [-1.87, 9.43, 24.28], [1.93, 2.33, 7.68], [-0.0, 1.22, 7.07], [-0.0, 0.0, 9.09], [1.93, 4.1, 9.19], [1.93, 2.72, 11.12], [0.0, 1.34, 11.08], [0.0, 0.0, 13.03], [1.93, 4.1, 13.03], [1.93, 2.73, 14.96], [0.0, 1.37, 14.96], [0.0, 0.0, 16.89], [1.93, 4.1, 16.89], [1.93, 2.73, 18.83], [-0.0, 1.37, 18.83], [-0.01, 0.05, 20.78], [1.98, 4.09, 20.79], [1.99, 2.83, 22.79], [0.07, 1.46, 22.73], [7.62, 5.39, 24.53], [2.18, 4.4, 24.75], [1.93, 7.79, 7.68], [-0.0, 6.69, 7.07], [-0.0, 5.47, 9.09], [1.93, 9.56, 9.19], [1.93, 8.18, 11.12], [0.0, 6.81, 11.08], [0.0, 5.46, 13.03], [1.93, 9.56, 13.03], [1.93, 8.2, 14.96], [0.0, 6.83, 14.96], [0.0, 5.46, 16.89], [-5.8, 4.1, 16.89], [1.93, 8.2, 18.83], [0.0, 6.83, 18.83], [0.03, 5.39, 20.67], [1.89, 9.56, 20.78], [1.88, 8.11, 22.62], [-0.04, 6.75, 22.56], [0.07, 5.86, 24.67], [1.67, 9.03, 24.79], [-1.94, 2.33, 7.68], [3.86, 6.69, 7.07], [3.86, 5.47, 9.09], [-1.93, 4.1, 9.19], [-1.93, 2.72, 11.12], [3.86, 6.81, 11.08], [3.86, 5.46, 13.03], [-1.93, 4.1, 13.03], [-1.93, 2.73, 14.96], [3.86, 6.83, 14.96], [3.86, 5.46, 16.89], [-1.93, 4.1, 16.89], [-1.93, 2.73, 18.83], [3.86, 6.83, 18.83], [3.89, 5.48, 20.73], [-1.94, 4.12, 20.75], [-1.87, 2.79, 22.68], [3.91, 6.95, 22.6], [4.35, 5.67, 24.47], [-1.96, 4.01, 24.77], [3.06, 7.66, 37.73], [0.91, 7.35, 37.41], [3.06, 7.65, 35.48], [0.91, 7.35, 34.82], [2.2, 6.44, 33.75], [0.06, 6.14, 33.04], [2.2, 6.44, 31.24], [0.06, 6.14, 30.51], [3.48, 5.53, 29.51], [1.34, 5.23, 28.76], [3.45, 5.53, 26.86], [1.29, 5.22, 26.35], [1.34, 5.23, 37.73], [-0.81, 4.93, 37.41], [1.34, 5.23, 35.48], [-0.8, 4.92, 34.82], [0.48, 4.01, 33.75], [-1.66, 3.71, 33.04], [0.48, 4.02, 31.24], [-1.67, 3.71, 30.53], [1.76, 3.1, 29.49], [-0.4, 2.82, 28.82], [1.78, 3.1, 26.89], [-0.34, 2.78, 26.53], [-0.38, 2.8, 37.73], [-2.52, 2.5, 37.41], [-0.37, 2.8, 35.48], [-2.52, 2.49, 34.82], [-1.23, 1.58, 33.75], [4.35, 6.74, 33.04], [-1.24, 1.58, 31.24], [4.34, 6.74, 30.52], [0.05, 0.67, 29.48], [5.62, 5.82, 28.78], [0.06, 0.71, 26.98], [5.64, 5.86, 26.42], [0.48, 9.48, 37.73], [-1.66, 9.17, 37.41], [0.48, 9.48, 35.48], [-1.66, 9.17, 34.82], [-0.37, 8.26, 33.75], [-2.52, 7.96, 33.04], [-0.37, 8.26, 31.23], [-2.51, 7.95, 30.51], [0.92, 7.35, 29.48], [-1.2, 7.05, 28.76], [0.91, 7.41, 26.78], [-1.25, 7.05, 26.42], [-1.23, 7.05, 37.73], [-3.38, 6.75, 37.41], [-1.23, 7.05, 35.48], [-3.38, 6.74, 34.82], [-2.09, 5.83, 33.75], [-4.24, 5.53, 33.04], [-2.09, 5.83, 31.23], [-4.23, 5.52, 30.51], [-0.8, 4.93, 29.49], [-2.93, 4.6, 28.78], [-0.84, 4.91, 26.91], [-2.97, 4.63, 26.35], [-2.95, 4.62, 37.73], [-5.1, 4.32, 37.41], [-2.95, 4.62, 35.48], [-5.1, 4.32, 34.82], [-3.81, 3.4, 33.75], [1.77, 8.56, 33.04], [-3.81, 3.4, 31.23], [1.77, 8.56, 30.5], [-2.53, 2.48, 29.5], [3.06, 7.64, 28.78], [-2.51, 2.5, 26.81], [3.07, 7.65, 26.47], [5.63, 5.84, 37.73], [3.49, 5.53, 37.41], [5.64, 5.83, 35.48], [3.49, 5.53, 34.82], [4.78, 4.62, 33.75], [2.63, 4.32, 33.04], [4.78, 4.62, 31.24], [2.62, 4.32, 30.53], [-1.66, 9.17, 29.49], [3.91, 3.42, 28.83], [-1.7, 9.17, 26.79], [3.93, 3.36, 26.58], [3.92, 3.41, 37.73], [1.77, 3.1, 37.41], [3.92, 3.4, 35.48], [1.77, 3.1, 34.82], [3.06, 2.19, 33.75], [0.91, 1.89, 33.04], [3.06, 2.19, 31.23], [0.91, 1.89, 30.52], [-3.36, 6.74, 29.48], [-5.51, 6.43, 28.8], [-3.38, 6.76, 26.99], [-5.52, 6.46, 26.44], [-5.53, 6.44, 37.73], [0.05, 0.68, 37.41], [-5.53, 6.44, 35.48], [0.05, 0.67, 34.82], [-6.38, 5.23, 33.75], [6.92, 4.92, 33.04], [-6.39, 5.22, 31.22], [6.92, 4.92, 30.51], [-5.09, 4.31, 29.48], [0.48, 9.46, 28.76], [-5.08, 4.31, 26.94], [0.49, 9.55, 26.31]], "relaxed_positions_A": [[-1.94, 7.79, 7.68], [-3.87, 6.69, 7.07], [-3.86, 5.47, 9.09], [5.79, 4.1, 9.19], [-1.93, 8.18, 11.12], [-3.86, 6.81, 11.08], [-3.86, 5.46, 13.03], [-1.93, 9.56, 13.03], [-1.93, 8.2, 14.96], [-3.86, 6.83, 14.96], [-3.86, 5.46, 16.89], [5.8, 4.1, 16.89], [-1.93, 8.2, 18.83], [-3.86, 6.83, 18.83], [-3.92, 5.42, 20.74], [-1.93, 9.56, 20.75], [-2.0, 8.05, 22.57], [-3.97, 6.72, 22.7], [-4.21, 5.82, 24.85], [-1.9, 9.41, 24.36], [1.93, 2.33, 7.68], [-0.0, 1.22, 7.07], [-0.0, 0.0, 9.09], [1.93, 4.1, 9.19], [1.93, 2.72, 11.12], [0.0, 1.34, 11.08], [0.0, 0.0, 13.03], [1.93, 4.1, 13.03], [1.93, 2.73, 14.96], [0.0, 1.37, 14.96], [0.0, 0.0, 16.89], [1.93, 4.1, 16.89], [1.93, 2.73, 18.83], [0.0, 1.37, 18.83], [-0.0, 0.04, 20.79], [1.98, 4.1, 20.78], [2.02, 2.87, 22.81], [0.09, 1.47, 22.7], [7.44, 5.57, 24.59], [2.06, 4.36, 24.8], [1.93, 7.79, 7.68], [-0.0, 6.69, 7.07], [-0.0, 5.47, 9.09], [1.93, 9.56, 9.19], [1.93, 8.18, 11.12], [0.0, 6.81, 11.08], [0.0, 5.46, 13.03], [1.93, 9.56, 13.03], [1.93, 8.2, 14.96], [0.0, 6.83, 14.96], [0.0, 5.46, 16.89], [-5.8, 4.1, 16.89], [1.93, 8.2, 18.83], [0.0, 6.83, 18.83], [0.02, 5.4, 20.7], [1.88, 9.54, 20.8], [1.86, 8.1, 22.69], [-0.06, 6.73, 22.6], [0.08, 5.93, 24.78], [1.65, 8.66, 25.01], [-1.94, 2.33, 7.68], [3.86, 6.69, 7.07], [3.86, 5.47, 9.09], [-1.93, 4.1, 9.19], [-1.93, 2.72, 11.12], [3.86, 6.81, 11.08], [3.86, 5.46, 13.03], [-1.93, 4.1, 13.03], [-1.93, 2.73, 14.96], [3.86, 6.83, 14.96], [3.86, 5.46, 16.89], [-1.93, 4.1, 16.89], [-1.93, 2.73, 18.83], [3.86, 6.83, 18.83], [3.89, 5.49, 20.76], [-1.95, 4.11, 20.76], [-1.86, 2.81, 22.72], [3.91, 6.94, 22.64], [4.24, 5.59, 24.5], [-1.81, 3.72, 24.99], [2.94, 7.67, 37.79], [0.79, 7.37, 37.48], [2.94, 7.67, 35.54], [0.8, 7.36, 34.88], [2.08, 6.45, 33.82], [-0.06, 6.15, 33.1], [2.08, 6.46, 31.31], [-0.06, 6.15, 30.58], [3.37, 5.54, 29.56], [1.21, 5.24, 28.85], [3.34, 5.52, 26.9], [1.2, 5.23, 26.53], [1.22, 5.24, 37.79], [-0.92, 4.94, 37.48], [1.23, 5.24, 35.54], [-0.92, 4.93, 34.88], [0.37, 4.02, 33.82], [-1.78, 3.72, 33.1], [0.36, 4.02, 31.31], [-1.78, 3.72, 30.57], [1.66, 3.11, 29.55], [-0.5, 2.82, 28.85], [1.65, 3.12, 26.95], [-0.5, 2.79, 26.43], [-0.49, 2.81, 37.79], [-2.64, 2.51, 37.48], [-0.49, 2.81, 35.54], [-2.64, 2.51, 34.88], [-1.35, 1.6, 33.82], [4.23, 6.76, 33.1], [-1.35, 1.59, 31.31], [4.23, 6.76, 30.57], [-0.07, 0.68, 29.53], [5.5, 5.84, 28.84], [-0.04, 0.69, 26.99], [5.53, 5.86, 26.52], [0.37, 9.49, 37.79], [-1.78, 9.19, 37.48], [0.37, 9.49, 35.54], [-1.78, 9.18, 34.88], [-0.49, 8.27, 33.82], [-2.64, 7.97, 33.1], [-0.48, 8.29, 31.31], [-2.63, 7.96, 30.58], [0.8, 7.36, 29.55], [-1.32, 7.07, 28.85], [0.78, 7.37, 26.93], [-1.36, 7.05, 26.47], [-1.35, 7.06, 37.79], [-3.5, 6.76, 37.48], [-1.35, 7.06, 35.54], [-3.5, 6.76, 34.88], [-2.21, 5.85, 33.82], [-4.35, 5.54, 33.1], [-2.21, 5.84, 31.3], [-4.35, 5.54, 30.57], [-0.92, 4.94, 29.56], [-3.06, 4.62, 28.81], [-0.92, 4.93, 26.97], [-3.04, 4.63, 26.27], [-3.07, 4.64, 37.79], [-5.22, 4.33, 37.48], [-3.07, 4.63, 35.54], [-5.21, 4.33, 34.88], [-3.93, 3.42, 33.82], [1.66, 8.58, 33.1], [-3.92, 3.42, 31.29], [1.66, 8.58, 30.56], [-2.64, 2.49, 29.54], [2.94, 7.66, 28.82], [-2.65, 2.5, 26.96], [2.94, 7.68, 26.39], [5.52, 5.85, 37.79], [3.37, 5.55, 37.48], [5.52, 5.85, 35.54], [3.37, 5.54, 34.88], [4.66, 4.63, 33.82], [2.51, 4.33, 33.1], [4.67, 4.63, 31.32], [2.51, 4.33, 30.59], [-1.77, 9.19, 29.55], [3.8, 3.43, 28.89], [-1.78, 9.18, 26.89], [3.82, 3.37, 26.64], [3.8, 3.42, 37.79], [1.65, 3.12, 37.48], [3.8, 3.42, 35.54], [1.65, 3.11, 34.88], [2.94, 2.2, 33.82], [0.8, 1.9, 33.1], [2.94, 2.2, 31.32], [0.8, 1.9, 30.57], [-3.49, 6.76, 29.54], [-5.63, 6.46, 28.84], [-3.46, 6.75, 27.04], [-5.63, 6.47, 26.48], [-5.64, 6.46, 37.79], [-0.06, 0.69, 37.48], [-5.64, 6.45, 35.54], [-0.06, 0.69, 34.88], [-6.5, 5.24, 33.82], [6.81, 4.93, 33.1], [-6.5, 5.23, 31.3], [6.81, 4.94, 30.56], [-5.2, 4.33, 29.53], [0.37, 9.48, 28.82], [-5.17, 4.35, 26.95], [0.4, 9.53, 26.35]], "largest_force_eV_per_A": 0.063}, "notes_on_the_results": {"warnings": ["The crystals have begun to react or mix, and the values include that. These atoms have lost at least half of their shortest bonds to their own crystal, and are bonded to the other: 1 Al of AlP (from P to B) and 1 P of AlP (from Al to B)."]}, "run_times": ["structure search with the learned potential PET-MAD and D3 (188 atoms): 295 s on 16 vCPUs (AMD EPYC).", "r²SCAN+rVV10 potentials and edges of a bulk crystal in our DFT code (2 atoms): 12 s on 16 vCPUs (AMD EPYC).", "HSE06 band edges of a bulk crystal in our DFT code (2 atoms): 4 s on 16 vCPUs (AMD EPYC).", "r²SCAN+rVV10 relaxation of a slab in our DFT code, 3 runs (80 to 188 atoms): 37 to 1,183 s each on 16 vCPUs (Intel Xeon).", "r²SCAN+rVV10 single point of a slab in our DFT code, 3 runs (80 to 188 atoms): 64 to 730 s each on 16 vCPUs (Intel Xeon)."]}